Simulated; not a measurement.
{"reaction": "Ni(EtCp)2 + CH3OH → Ni(CH3O)(EtCp) + EtCpH", "what": "Protolysis in the gas: the CH3O of CH3OH takes the place of EtCp on Ni, and that leaves with its H.", "abbreviations": {"EtCpH": "1-ethylcyclopentadiene, C7H10", "EtCp": "ethylcyclopentadienyl, C7H9"}, "about": "One reaction of two uncharged molecules in the gas. The first is a precursor for atomic layer or chemical vapour deposition, a fragment of one or the product of its earlier exchanges, and the other a co-reactant, etchant, by-product or radical that it may meet. Such reactions run where doses overlap, and are only analogues of those on a surface. The reaction was listed by rule, so the same pair may react faster in another way, and its molecules may never have been made. Each is taken as a monomer, though some, such as BH3 and many of Al's, dimerise. Formulas show which atoms are joined, and no multiple bonds.", "method": {"program": "PySCF 2.15.1, in Gaussian basis sets with density fitting. Elements beyond Kr have scalar-relativistic core potentials, and lighter ones no relativity.", "search": "The learned potential OrbMol-v2 searched each molecule's shapes, conformers and spins. It sought the path from random guesses with the bonds half made, and by drawing the free molecules together, and followed each saddle down on both sides. Isomers of one complex are taken to interconvert freely.", "structures": "The lowest few forms of each molecule and the lowest path's saddles were relaxed in ωB97X-D3(BJ), in def2-TZVP with def2-SVP on C and H. So were that path's intermediates, and the reactants' complex and the deepest one where the potential binds them by over 34 kJ/mol, in one whole spin. That functional also gave the harmonic vibrations (by finite differences), the dipoles, the Mayer bond orders and the Hirshfeld charges, whose free atoms are spherical, spin-restricted Hartree–Fock ones.", "energies": "Single points on those structures in def2-TZVPD, with no counterpoise correction. ωB97M-V is the main method, and each molecule has the spin that is lowest in it. Open shells are unrestricted, and so is a singlet saddle, pair's complex or molecule with a partly filled d shell, where ωB97X-D3(BJ) finds that lower. Those states were tested for stability only in that functional, from which the others start. The d⁰ molecules of Cr, Ru and Os were tested too, unless a doubt says otherwise, but are taken as open shells only where all four functionals prefer that by 8 kJ/mol or more, since exact exchange favours it. Other singlet molecules are restricted and untested. r²SCAN has no exact exchange, and usually puts barriers too low. Spin–orbit coupling is left out, but for the levels of free O, OH and halogen atoms, which are from separate first-order PBE0 runs in our DFT code.", "thermal_terms": "Ideal gases at 1 bar, of rigid rotors with unscaled harmonic vibrations, each in one conformer. The entropy of modes under about 100 cm⁻¹ is damped by Grimme's formula. All the methods share these terms.", "rates": "Transition-state theory from the free reactants over each saddle, with Eckart's tunnelling. That is in series with their meeting, as hard spheres 5 Å across, and with the products' parting, by detailed balance with such a meeting (or for a single product, with its falling apart at kT/h). They're forward rates, in the limit of high pressure, with any complex in a steady state. An error of 10 kJ/mol changes one eightfold at 300 °C. The shared entropies' error can be tenfold too, and isn't in the spread."}, "known_errors": ["Against measurements on small molecules, ωB97M-V missed three of our five marks. Its reaction enthalpies are off by 7 kJ/mol on average (8%) in 27 cases with no transition metal, which passed, and by 20 (24%) in 14 with one, which missed. Its 16 rates of abstraction are off threefold on average, which passed. Its 12 other rates are off twentyfold, and their changes between like cases by 106%, which missed. The worst are its only two of transition metals: Ti(NMe2)4 with NH3 is ten million times too slow, for no known reason, and Fe(CO)4 with H2, which changes spin, 20,000 times too fast. Its 20 activation energies are off by 7 kJ/mol (42%), which missed. In that order CCSD(T), which lacks that Ti case, is off by 6%, 16%, elevenfold, eightfold and 21%. Four more cases have no calculated rate. Nearly all the rates are of silanes and germanes, and none is of Mo, W, Ru, Rh or Ir, nor of an exchange between centres, a silylation, an addition to an oxo or a transfer of O.", "In 47 random cases with a rate, most of them small, a separate search from other random starts gave one over ten times higher in 1 (2%), by 300,000 times, and over ten times lower in 2.", "DFT refines only the potential's lowest saddle for a stage, unless that fails. "], "molecules": {"Ni(EtCp)2": {"spin": "triplet", "other_spins_over_it_kJ_mol": {"singlet, as one determinant that mixes spins (⟨S²⟩ is 1.01 in ωB97M-V), so the pure spin's gap can be twice this": {"ωB97M-V": 42.8, "PW6B95-D3(BJ)": 38.4, "PBE0-D3(BJ)": 39.2, "r²SCAN-D4": 33.1}}, "reacting_bonds": ["Ni–C 2.18 Å, order 0.38; summed over that group's 5 donor atoms, 1.85"], "charges_e": ["Ni +0.22"], "dipole_D": 0.49, "symmetry_number": 1}, "CH3OH": {"spin": "singlet", "reacting_bonds": ["H–O 0.96 Å, order 0.98"], "dipole_D": 1.78, "symmetry_number": 1}, "Ni(CH3O)(EtCp)": {"spin": "triplet", "reacting_bonds": ["Ni–O 1.75 Å, order 0.96"], "charges_e": ["Ni +0.30"], "dipole_D": 1.64, "symmetry_number": 1}, "EtCpH": {"spin": "singlet", "reacting_bonds": ["H–C 1.11 Å, order 0.92"], "dipole_D": 0.76, "symmetry_number": 1}}, "reaction_enthalpy_at_298_K_kJ_mol": {"ωB97M-V": 96.5, "PW6B95-D3(BJ)": 99.3, "PBE0-D3(BJ)": 93.3, "r²SCAN-D4": 93.3, "range": "6.0 kJ/mol, 6% of their mean size", "signs": "agree"}, "of_which_zero_point_kJ_mol": -1.2, "reaction_entropy_at_298_K_J_mol_K": 36.9, "ωB97M-V_reaction_free_energy_at_1_bar_kJ_mol": {"100 °C": 83.0, "200 °C": 79.8, "300 °C": 76.7, "400 °C": 73.7}, "paths": [{"whole_spin": "triplet", "tries": 176, "path": "The lowest found. A lower one may exist.", "stages": [{"saddle_between": "the reactants' complex and the products' complex, by descents on the potential, whose saddle is like this one", "imaginary_mode_cm-1": "790i", "enthalpy_over_the_free_reactants_at_298_K_kJ_mol": {"ωB97M-V": 84.7, "PW6B95-D3(BJ)": 90.3, "PBE0-D3(BJ)": 75.0, "r²SCAN-D4": 67.9, "range": "22.4 kJ/mol, 28% of their mean size", "signs": "agree"}, "of_which_zero_point_kJ_mol": -7.9, "entropy_at_298_K_J_mol_K": -169.7, "parting": ["Ni–C 2.30 Å, order 0.33; summed over that group's 5 donor atoms, 0.64", "H–O 1.39 Å, order 0.26"], "forming": ["Ni–O 1.92 Å, order 0.56", "H–C 1.26 Å, order 0.61"], "charge_on_the_first_reactants_atoms_e": 0.13, "spin_on_them": 1.91, "structure_Å": "Ni 0.00 0.00 0.00; C -2.16 -2.75 -0.15; H -2.55 -3.78 -0.26; H -1.18 -2.79 0.35; H -2.84 -2.21 0.53; C -2.07 -2.05 -1.51; H -1.41 -2.63 -2.18; H -3.06 -2.04 -1.99; C -1.55 -0.64 -1.42; C -2.08 0.41 -0.61; H -2.91 0.32 0.08; C -1.29 1.57 -0.81; H -1.42 2.53 -0.32; C -0.28 1.26 -1.78; H 0.49 1.94 -2.14; C -0.45 -0.10 -2.15; H 0.17 -0.65 -2.86; C 1.78 -3.26 -0.96; H 0.86 -2.77 -1.32; H 1.64 -4.34 -1.05; H 2.60 -2.95 -1.62; C 2.07 -2.87 0.49; H 2.98 -3.38 0.84; H 1.26 -3.23 1.15; C 2.23 -1.39 0.72; C 2.32 -0.77 2.04; H 2.70 -1.32 2.91; C 2.58 0.65 1.81; H 2.72 1.40 2.59; C 2.47 0.90 0.46; H 2.54 1.87 -0.03; C 2.25 -0.37 -0.23; H 2.26 -0.51 -1.31; C -0.92 0.37 2.71; H -1.78 0.87 2.23; H -1.30 -0.17 3.59; H -0.24 1.17 3.07; O -0.27 -0.50 1.83; H 1.07 -0.70 2.16"}], "lowest_complexes_found": [{"what": "the products' complex", "enthalpy_over_the_free_reactants_at_298_K_kJ_mol": {"ωB97M-V": 49.5, "PW6B95-D3(BJ)": 57.2, "PBE0-D3(BJ)": 51.2, "r²SCAN-D4": 45.5, "range": "11.7 kJ/mol, 23% of their mean size", "signs": "agree"}, "entropy_at_298_K_J_mol_K": -151.2, "parting": ["Ni–C 2.49 Å, order 0.21; summed over that group's 5 donor atoms, 0.40", "H–O 4.59 Å, order 0.00"], "forming": ["Ni–O 1.81 Å, order 0.89", "H–C 1.10 Å, order 0.91"], "charge_on_the_first_reactants_atoms_e": 0.25, "spin_on_them": 1.81}]}], "rates": {"°C": [100, 200, 300, 400], "log10_rate_constant_cm3_per_molecule_and_s": {"ωB97M-V": [-27.2, -24.6, -22.9, -21.6], "PW6B95-D3(BJ)": [-28.0, -25.2, -23.4, -22.1], "PBE0-D3(BJ)": [-25.9, -23.5, -22.0, -20.9], "r²SCAN-D4": [-24.9, -22.8, -21.3, -20.3], "range": [3.1, 2.4, 2.1, 1.8]}, "ωB97M-V_log10_chance_per_collision": [-17.8, -15.3, -13.6, -12.4], "ωB97M-V_limited_at_300_°C_by": "a saddle", "ωB97M-V_tunnelling_factor_at_the_highest_saddle": [1.0, 1.0, 1.0, 1.0]}, "run_times": ["search over shapes, conformers and spins, with the learned potential OrbMol-v2 (33 atoms): 515 s on 16 vCPUs (AMD EPYC).", "ωB97X-D3(BJ) relaxations and vibrations, and single points in four functionals, in PySCF, 2 runs (22 to 33 atoms): 4,327 to 8,956 s each on 16 vCPUs (AMD EPYC, Intel Xeon).", "search over shapes, conformers and spins, with the learned potential OrbMol-v2, 3 runs (6 to 22 atoms): 12 to 164 s each on 4 vCPUs (AMD EPYC).", "ωB97X-D3(BJ) relaxations and vibrations, and single points in four functionals, in PySCF, 2 runs (6 to 17 atoms): 31 to 633 s each on 4 vCPUs (AMD EPYC).", "search for a reaction's path, with the learned potential OrbMol-v2, 2 runs (39 atoms): 1,487 to 2,456 s each on 16 vCPUs (AMD EPYC, Intel Xeon).", "ωB97X-D3(BJ) saddle search and vibrations, and single points in four functionals, in PySCF (39 atoms): 15,973 s on 16 vCPUs (AMD EPYC).", "ωB97X-D3(BJ) relaxation of a complex, its vibrations, and single points in four functionals, in PySCF (39 atoms): 17,216 s on 16 vCPUs (Intel Xeon)."]}